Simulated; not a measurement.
{"series": "Wet etching by peracetic acid with HF, as an oxidant, with 3 further water molecules: Si–SiH₃, with H or OH on the centre", "what_changes": "the number of OH groups on the centre", "about": "These values are gathered from the members' own records, and the series may have further members that aren't given here. A pair of members is compared in the methods that have both. The methods disagree on it if two put it in opposite orders, each by more than any stated margin, and it's otherwise too close to tell if one is within that margin. Signs are counted likewise. A percentage is null where the mean size is within the margin. Agreement between methods doesn't show that they're right.", "quantities": [{"quantity": "the free-energy barrier at 25 °C, in kJ/mol, as the largest rise from the separate reactants, their complex or an intermediate", "methods_and_checks": ["Each cluster is a free molecule, whose name gives the bond that breaks after a dash, or as atoms 1 and 2 of its SMILES, and one step's rate isn't a film's etch rate. The functionals' values are def2-TZVPD single points by PySCF 2.15.1, in SMD water unless another continuum is named, on B3LYP-D4's structures, which a learned potential proposed, and with B3LYP-D4's vibrations. Any CCSD(T) is Psi4 1.11's DLPNO, with MP2's correction to the basis limit and ωB97M-V's solvation. The separate reactants are the cluster alone, and the etchant with its waters, each at 1 mol/L but for water, which is pure. Every method's barrier is along the path whose top is the lowest found by ωB97M-V, though it may start from a minimum beside that path, and every method's highest free energy is on that same path, which needn't be the lowest by the other methods. These calculations missed their check against measurements. ωB97M-V's barriers are 13 kJ/mol (17%) off on average for molecules in water, and order 49 of 53 clearly different pairs rightly, but its differences are about as far off as the measured ones are large. Against films' etch rates it's 27 kJ/mol (30%) off for Si, Ge and their compounds, and 44 (54%) too low for metals' oxides. It orders only 24 of 35 clear pairs of films rightly, and wrongly makes nitride faster than silica in dilute HF, and Ge slower than Si in H₂O₂.", "In our oxidations by peroxides, ωB97M-V is on average 14 kJ/mol (about 12% of the barrier) above CCSD(T) at 100 highest saddles whose O–O is over 1.7 Å, by up to 49, but on average level with it at 292 shorter ones. So a barrier with a long O–O is probably too high, and its choice between two mechanisms with unlike O–O lengths is unreliable.", "The products' complex is the lowest oxidised form that was found, which may lie further steps beyond the last saddle.", "The etchant's parts start together, and the cost of bringing them together from a dilute bath is left out."], "members": [{"member": "SiH₃–SiH₃", "note": "Oxidation in one step. Its zero leaves out the coming together of C₂H₄O₃ and HF from a dilute bath, whose free energy is +7 kJ/mol by ωB97M-V at 1 mol/L, from three waters round each.", "ωB97M-V": 120.9, "PBE0-D3(BJ)": 105.6, "r²SCAN-D4": 79.4, "LC-ωPBE-D3(BJ)": 135.1, "ωB97M-V in C-PCM": 127.8}, {"member": "SiH₂(OH)–SiH₃", "note": "Oxidation in several steps. Its zero leaves out the coming together of C₂H₄O₃ and HF from a dilute bath, whose free energy is +7 kJ/mol by ωB97M-V at 1 mol/L, from three waters round each.", "ωB97M-V": 85.7, "PBE0-D3(BJ)": 71.2, "r²SCAN-D4": 55.9, "LC-ωPBE-D3(BJ)": 98.9, "ωB97M-V in C-PCM": 90.3}, {"member": "SiH(OH)₂–SiH₃", "note": "Oxidation in several steps. Its zero leaves out the coming together of C₂H₄O₃ and HF from a dilute bath, whose free energy is +7 kJ/mol by ωB97M-V at 1 mol/L, from three waters round each.", "ωB97M-V": 69.9, "PBE0-D3(BJ)": 59.3, "r²SCAN-D4": 51.7, "LC-ωPBE-D3(BJ)": 85.5, "ωB97M-V in C-PCM": 68.8}, {"member": "Si(OH)₃–SiH₃", "note": "Oxidation in several steps. Its zero leaves out the coming together of C₂H₄O₃ and HF from a dilute bath, whose free energy is +7 kJ/mol by ωB97M-V at 1 mol/L, from three waters round each.", "ωB97M-V": 81.6, "PBE0-D3(BJ)": 68.3, "r²SCAN-D4": 56.4, "LC-ωPBE-D3(BJ)": 93.3, "ωB97M-V in C-PCM": 86.5}], "agreement": {"margin": 4.0, "all methods": {"on_each_member's_sign": {"agree": 4, "disagree": 0}, "on_each_pair's_order": {"agree": 5, "disagree": 0, "too_close_to_tell": 1}}, "PBE0-D3(BJ) against ωB97M-V": {"on_each_member's_sign": {"agree": 4, "disagree": 0}, "on_each_pair's_order": {"agree": 5, "disagree": 0, "too_close_to_tell": 1}, "mean_difference": -13.4, "mean_absolute_difference_as_percent_of_the_mean_size": 15.0, "mean_absolute_difference_in_changes_between_members_as_percent_of_their_mean_size": 9.7}, "r²SCAN-D4 against ωB97M-V": {"on_each_member's_sign": {"agree": 4, "disagree": 0}, "on_each_pair's_order": {"agree": 5, "disagree": 0, "too_close_to_tell": 1}, "mean_difference": -28.7, "mean_absolute_difference_as_percent_of_the_mean_size": 32.0, "mean_absolute_difference_in_changes_between_members_as_percent_of_their_mean_size": 47.4}, "LC-ωPBE-D3(BJ) against ωB97M-V": {"on_each_member's_sign": {"agree": 4, "disagree": 0}, "on_each_pair's_order": {"agree": 6, "disagree": 0}, "mean_difference": 13.7, "mean_absolute_difference_as_percent_of_the_mean_size": 15.3, "mean_absolute_difference_in_changes_between_members_as_percent_of_their_mean_size": 8.1}, "ωB97M-V in C-PCM against ωB97M-V": {"on_each_member's_sign": {"agree": 4, "disagree": 0}, "on_each_pair's_order": {"agree": 5, "disagree": 0, "too_close_to_tell": 1}, "mean_difference": 3.82, "mean_absolute_difference_as_percent_of_the_mean_size": 4.9, "mean_absolute_difference_in_changes_between_members_as_percent_of_their_mean_size": 15.5}}}, {"quantity": "the path's highest free energy above the separate reactants at 25 °C, in kJ/mol", "methods_and_checks": ["Each cluster is a free molecule, whose name gives the bond that breaks after a dash, or as atoms 1 and 2 of its SMILES, and one step's rate isn't a film's etch rate. The functionals' values are def2-TZVPD single points by PySCF 2.15.1, in SMD water unless another continuum is named, on B3LYP-D4's structures, which a learned potential proposed, and with B3LYP-D4's vibrations. Any CCSD(T) is Psi4 1.11's DLPNO, with MP2's correction to the basis limit and ωB97M-V's solvation. The separate reactants are the cluster alone, and the etchant with its waters, each at 1 mol/L but for water, which is pure. Every method's barrier is along the path whose top is the lowest found by ωB97M-V, though it may start from a minimum beside that path, and every method's highest free energy is on that same path, which needn't be the lowest by the other methods. These calculations missed their check against measurements. ωB97M-V's barriers are 13 kJ/mol (17%) off on average for molecules in water, and order 49 of 53 clearly different pairs rightly, but its differences are about as far off as the measured ones are large. Against films' etch rates it's 27 kJ/mol (30%) off for Si, Ge and their compounds, and 44 (54%) too low for metals' oxides. It orders only 24 of 35 clear pairs of films rightly, and wrongly makes nitride faster than silica in dilute HF, and Ge slower than Si in H₂O₂.", "In our oxidations by peroxides, ωB97M-V is on average 14 kJ/mol (about 12% of the barrier) above CCSD(T) at 100 highest saddles whose O–O is over 1.7 Å, by up to 49, but on average level with it at 292 shorter ones. So a barrier with a long O–O is probably too high, and its choice between two mechanisms with unlike O–O lengths is unreliable.", "The products' complex is the lowest oxidised form that was found, which may lie further steps beyond the last saddle.", "The etchant's parts start together, and the cost of bringing them together from a dilute bath is left out."], "members": [{"member": "SiH₃–SiH₃", "ωB97M-V": 120.9, "PBE0-D3(BJ)": 105.6, "r²SCAN-D4": 79.4, "LC-ωPBE-D3(BJ)": 135.1, "ωB97M-V in C-PCM": 127.8}, {"member": "SiH₂(OH)–SiH₃", "ωB97M-V": 85.7, "PBE0-D3(BJ)": 71.2, "r²SCAN-D4": 55.9, "LC-ωPBE-D3(BJ)": 98.9, "ωB97M-V in C-PCM": 90.3}, {"member": "SiH(OH)₂–SiH₃", "ωB97M-V": 69.9, "PBE0-D3(BJ)": 59.3, "r²SCAN-D4": 51.7, "LC-ωPBE-D3(BJ)": 85.5, "ωB97M-V in C-PCM": 68.8}, {"member": "Si(OH)₃–SiH₃", "ωB97M-V": 81.6, "PBE0-D3(BJ)": 68.3, "r²SCAN-D4": 56.4, "LC-ωPBE-D3(BJ)": 93.3, "ωB97M-V in C-PCM": 86.5}], "agreement": {"margin": 4.0, "all methods": {"on_each_member's_sign": {"agree": 4, "disagree": 0}, "on_each_pair's_order": {"agree": 5, "disagree": 0, "too_close_to_tell": 1}}, "PBE0-D3(BJ) against ωB97M-V": {"on_each_member's_sign": {"agree": 4, "disagree": 0}, "on_each_pair's_order": {"agree": 5, "disagree": 0, "too_close_to_tell": 1}, "mean_difference": -13.4, "mean_absolute_difference_as_percent_of_the_mean_size": 15.0, "mean_absolute_difference_in_changes_between_members_as_percent_of_their_mean_size": 9.7}, "r²SCAN-D4 against ωB97M-V": {"on_each_member's_sign": {"agree": 4, "disagree": 0}, "on_each_pair's_order": {"agree": 5, "disagree": 0, "too_close_to_tell": 1}, "mean_difference": -28.7, "mean_absolute_difference_as_percent_of_the_mean_size": 32.0, "mean_absolute_difference_in_changes_between_members_as_percent_of_their_mean_size": 47.4}, "LC-ωPBE-D3(BJ) against ωB97M-V": {"on_each_member's_sign": {"agree": 4, "disagree": 0}, "on_each_pair's_order": {"agree": 6, "disagree": 0}, "mean_difference": 13.7, "mean_absolute_difference_as_percent_of_the_mean_size": 15.3, "mean_absolute_difference_in_changes_between_members_as_percent_of_their_mean_size": 8.1}, "ωB97M-V in C-PCM against ωB97M-V": {"on_each_member's_sign": {"agree": 4, "disagree": 0}, "on_each_pair's_order": {"agree": 5, "disagree": 0, "too_close_to_tell": 1}, "mean_difference": 3.82, "mean_absolute_difference_as_percent_of_the_mean_size": 4.9, "mean_absolute_difference_in_changes_between_members_as_percent_of_their_mean_size": 15.5}}}]}